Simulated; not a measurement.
{"formula": "TiNbAl", "space_group": "P6_3/mmc", "property": "Bader charges", "method": {"name": "r²SCAN, with Bader's analysis of the density", "program": "our DFT code", "known_error": "In our tests on over 100 crystals, our DFT code's and VASP's mean charges of an element differed by 0.01 e in the median, and by about 0.3 e at most, in perchlorates, where our DFT code's match a calculation with all the electrons."}, "notes": ["A Bader charge is not an oxidation state: in a salt it's usually smaller, and in an alloy it also counts how the atoms share the space.", "Our own script averages the atoms' charges, and gives any maximum of the density on a bond between two like atoms of a non-metal or metalloid to those atoms.", "Electrons between the atoms, as in an electride, count as an atom's unless the density has a maximum there."], "values": {"mean_charges_e": {"Ti": 0.93, "Nb": -0.11, "Al": -0.82}, "mean_basin_volumes_Å3": {"Ti": 12.1, "Nb": 19.3, "Al": 18.7}}, "structure": {"cell": {"a": 4.609, "c": 5.442}, "sites": [["Ti", "2c", "1/3", "2/3", 0.25], ["Nb", "2a", 0, 0, 0], ["Al", "2d", "1/3", "2/3", 0.75]], "relaxed_in": "r²SCAN", "starting_structure": "a guess, made by putting other elements into another crystal's structure, and relaxing or resizing it with learned potentials"}, "ground_state": {"method": "r²SCAN", "program": "our DFT code", "energy_above_hull_meV_per_atom": 0, "magnetic_order": "none"}, "run_times": {"this_property": ["Our DFT code, r²SCAN single point with Bader charges (6 atoms, 1,089 k-points): 11 s on 4 vCPUs (AMD EPYC)."]}}